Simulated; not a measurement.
{"formula": "Sr2GeTe4", "space_group": "Ama2", "property": "Bader charges", "method": {"name": "r²SCAN+rVV10, with Bader's analysis of the density", "program": "our DFT code", "known_error": "In our tests on over 100 crystals, our DFT code's and VASP's mean charges of an element differed by 0.01 e in the median, and by about 0.3 e at most, in perchlorates, where our DFT code's match a calculation with all the electrons."}, "notes": ["Sites are numbered by element in the order of the structure's list, and are given only where an element's atoms differ by 0.05 e or more.", "A Bader charge is not an oxidation state: in a salt it's usually smaller, and in an alloy it also counts how the atoms share the space.", "Our own script averages the atoms' charges, and gives any maximum of the density on a bond between two like atoms of a non-metal or metalloid to those atoms.", "The values leave out spin–orbit coupling.", "The remaining notes are on the crystal's structure and ground state.", "Without spin–orbit coupling, a narrow gap in r²SCAN+rVV10 of a compound of Sb, Te, Hg or Tl can be too wide as well as too narrow.", "With spin–orbit coupling a gap in r²SCAN+rVV10 is usually too narrow, so it needn't be nearer the real one than the gap without."], "caution": "The crystal's structure or ground state is in some doubt; see the notes after the results.", "structure": {"cell": {"a": 11.079, "b": 11.222, "c": 7.955}, "sites": [["Sr", "4a", 0, 0, 0], ["Sr", "4b", 0.25, 0.2017, 0.4401], ["Ge", "4b", 0.25, 0.278, 0.9647], ["Te", "4b", 0.25, 0.0746, 0.8054], ["Te", "4b", 0.25, 0.4381, 0.729], ["Te", "8c", 0.0548, 0.287, 0.1448]], "relaxed_in": "r²SCAN+rVV10", "starting_structure": "a guess, made by putting other elements into another crystal's structure, and relaxing or resizing it with learned potentials"}, "values": {"mean_charges_e": {"Sr": 1.49, "Ge": 0.43, "Te": -0.85}, "charges_of_unlike_sites_e": {"Te1": -0.84, "Te2": -0.91, "Te3": -0.84}, "mean_basin_volumes_Å3": {"Sr": 21.2, "Ge": 19.4, "Te": 46.3}}, "ground_state": {"method": "r²SCAN+rVV10", "program": "our DFT code", "energy_above_hull_meV_per_atom": 34, "magnetic_order": "none"}, "notes_on_the_results": {"notes": ["The remaining notes are on the crystal's structure and ground state.", "Learned potentials relaxed some other structures of this formula and put them higher, and DFT didn't calculate them, so one may still be lower."]}, "run_times": {"this_property": ["Our DFT code, r²SCAN+rVV10 single point with Bader charges (14 atoms, 96 k-points): 19 s on 16 vCPUs (AMD EPYC)."]}}